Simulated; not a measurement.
{"reaction": "PtF6 + GeH4 → PtHF5 + GeH3F", "what": "Exchange of ligands in the gas: F on Pt changes places with H on the Ge of GeH4.", "about": "One reaction of two uncharged molecules in the gas. The first is a precursor for atomic layer or chemical vapour deposition, a fragment of one or the product of its earlier exchanges, and the other a co-reactant, etchant, by-product or radical that it may meet. Such reactions run where doses overlap, and are only analogues of those on a surface. The reaction was listed by rule, so the same pair may react faster in another way, and its molecules may never have been made. Each is taken as a monomer, though some, such as BH3 and many of Al's, dimerise. Formulas show which atoms are joined, and no multiple bonds.", "method": {"program": "PySCF 2.15.1, in Gaussian basis sets with density fitting. Elements beyond Kr have scalar-relativistic core potentials, and lighter ones no relativity.", "search": "The learned potential OrbMol-v2 searched each molecule's shapes, conformers and spins. It sought the path from random guesses with the bonds half made, and by drawing the free molecules together, and followed each saddle down on both sides. Isomers of one complex are taken to interconvert freely.", "structures": "The lowest few forms of each molecule and the lowest path's saddles were relaxed in ωB97X-D3(BJ), in def2-TZVP with def2-SVP on C and H. So were that path's intermediates, and the reactants' complex and the deepest one where the potential binds them by over 34 kJ/mol, in one whole spin. That functional also gave the harmonic vibrations (by finite differences), the dipoles, the Mayer bond orders and the Hirshfeld charges, whose free atoms are spherical, spin-restricted Hartree–Fock ones.", "energies": "Single points on those structures in def2-TZVPD, with no counterpoise correction. ωB97M-V is the main method, and each molecule has the spin that is lowest in it. Open shells are unrestricted, and so is a singlet saddle, pair's complex or molecule with a partly filled d shell, where ωB97X-D3(BJ) finds that lower. Those states were tested for stability only in that functional, from which the others start. The d⁰ molecules of Cr, Ru and Os were tested too, unless a doubt says otherwise, but are taken as open shells only where all four functionals prefer that by 8 kJ/mol or more, since exact exchange favours it. Other singlet molecules are restricted and untested. r²SCAN has no exact exchange, and usually puts barriers too low. Spin–orbit coupling is left out, but for the levels of free O, OH and halogen atoms, which are from separate first-order PBE0 runs in our DFT code.", "CCSD(T)": "On restricted Hartree–Fock orbitals with a frozen core, in def2-TZVPP, plus MP2's change on going to def2-QZVPP. It isn't extrapolated to a complete basis. Transition metals' outer s and p shells, and the d shells of Ga to Br and In to I, are correlated in these valence bases with no counterpoise correction, which overbinds their saddles and complexes (by up to 26 kJ/mol, or 39%, in a few tests in MP2).", "thermal_terms": "Ideal gases at 1 bar, of rigid rotors with unscaled harmonic vibrations, each in one conformer. The entropy of modes under about 100 cm⁻¹ is damped by Grimme's formula. All the methods share these terms."}, "known_errors": ["Against measurements on small molecules, ωB97M-V missed three of our five marks. Its reaction enthalpies are off by 7 kJ/mol on average (8%) in 27 cases with no transition metal, which passed, and by 20 (24%) in 14 with one, which missed. Its 16 rates of abstraction are off threefold on average, which passed. Its 12 other rates are off twentyfold, and their changes between like cases by 106%, which missed. The worst are its only two of transition metals: Ti(NMe2)4 with NH3 is ten million times too slow, for no known reason, and Fe(CO)4 with H2, which changes spin, 20,000 times too fast. Its 20 activation energies are off by 7 kJ/mol (42%), which missed. In that order CCSD(T), which lacks that Ti case, is off by 6%, 16%, elevenfold, eightfold and 21%. Four more cases have no calculated rate. Nearly all the rates are of silanes and germanes, and none is of Mo, W, Ru, Rh or Ir, nor of an exchange between centres, a silylation, an addition to an oxo or a transfer of O.", "In 47 random cases with a rate, most of them small, a separate search from other random starts gave one over ten times higher in 1 (2%), by 300,000 times, and over ten times lower in 2.", "DFT refines only the potential's lowest saddle for a stage, unless that fails. "], "molecules": {"PtF6": {"spin": "triplet", "other_spins_over_it_kJ_mol": {"singlet, as one determinant that mixes spins (⟨S²⟩ is 1.00 in ωB97M-V), so the pure spin's gap can be twice this": {"ωB97M-V": 18.5, "PW6B95-D3(BJ)": 15.6, "PBE0-D3(BJ)": 16.4, "r²SCAN-D4": 15.9}}, "reacting_bonds": ["Pt–F 1.82 Å, order 0.93"], "charges_e": ["Pt +1.05"], "dipole_D": 0.0, "symmetry_number": 24}, "GeH4": {"spin": "singlet", "reacting_bonds": ["Ge–H 1.53 Å, order 0.96"], "charges_e": ["Ge +0.24"], "dipole_D": 0.0, "symmetry_number": 12}, "PtHF5": {"spin": "triplet", "other_spins_over_it_kJ_mol": {"singlet, as one determinant that mixes spins (⟨S²⟩ is 1.00 in ωB97M-V), so the pure spin's gap can be twice this": {"ωB97M-V": 7.3, "PW6B95-D3(BJ)": 27.7, "PBE0-D3(BJ)": 31.5, "r²SCAN-D4": 69.2}}, "reacting_bonds": ["Pt–H 1.54 Å, order 0.87"], "charges_e": ["Pt +0.90"], "dipole_D": 2.25, "symmetry_number": 1}, "GeH3F": {"spin": "singlet", "reacting_bonds": ["Ge–F 1.75 Å, order 0.92"], "charges_e": ["Ge +0.41"], "dipole_D": 2.18, "symmetry_number": 3}}, "reaction_enthalpy_at_298_K_kJ_mol": {"ωB97M-V": -164.4, "PW6B95-D3(BJ)": -156.0, "PBE0-D3(BJ)": -148.8, "r²SCAN-D4": -126.2, "CCSD(T)": -140.3, "range": "38.2 kJ/mol, 26% of their mean size", "signs": "agree"}, "of_which_zero_point_kJ_mol": 0.9, "reaction_entropy_at_298_K_J_mol_K": 55.0, "ωB97M-V_reaction_free_energy_at_1_bar_kJ_mol": {"100 °C": -184.8, "200 °C": -190.1, "300 °C": -195.5, "400 °C": -200.7}, "paths": [{"whole_spin": "triplet", "tries": 240, "path": "None was found, which doesn't show that the reaction is slow."}], "doubts": ["An open 5d shell has strong spin–orbit coupling, which is left out, and can move these energies by tens of kJ/mol.", "Some of these results are doubtful; see the notes after them."], "notes_on_the_results": {"doubts": ["CCSD(T) is unsure for PtHF5, whose T1 diagnostic is 0.069.", "In ωB97X-D3(BJ) PtHF5 has a singlet form at least 264 kJ/mol lower, in which a new F–H bond has formed, so it may not last."]}, "run_times": ["search over shapes, conformers and spins, with the learned potential OrbMol-v2, 4 runs (5 to 7 atoms): 10 to 32 s each on 4 vCPUs (AMD EPYC, Intel Xeon).", "ωB97X-D3(BJ) relaxations and vibrations, and single points in four functionals, in PySCF, 2 runs (7 atoms): 4,288 to 4,591 s each on 16 vCPUs (AMD EPYC).", "ωB97X-D3(BJ) relaxations and vibrations, and single points in four functionals, in PySCF, 2 runs (5 atoms): 24 to 65 s each on 4 vCPUs (AMD EPYC, Intel Xeon).", "search for a reaction's path, with the learned potential OrbMol-v2, 2 runs (12 atoms): 289 to 417 s each on 16 vCPUs (AMD EPYC).", "CCSD(T) in a triple-zeta basis, and MP2 in that and a quadruple-zeta one, in PySCF, 2 runs (7 atoms): 3,444 to 5,432 s each on 16 vCPUs (AMD EPYC).", "CCSD(T) in a triple-zeta basis, and MP2 in that and a quadruple-zeta one, in PySCF, 2 runs (5 atoms): 44 to 47 s each on 4 vCPUs (AMD EPYC, Intel Xeon)."]}